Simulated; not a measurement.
{"material": "P2₁/m ZrTe₃(001) on Pnma SrGd₂O₄(001)", "family": "metals on semiconductors and insulators", "design": {"substrate": "SrGd2O4", "film": "ZrTe3", "fit": 1}, "method": "One abrupt interface between two stoichiometric slabs in vacuum, at 0 K, with the film strained to the substrate. Indices are on the axes of each space group's standard setting. Each crystal was relaxed beforehand in r²SCAN+rVV10 in VASP. The learned potential PET-MAD ranked its faces and endings, and with D3 chose the arrangement, and but for magnetic metals and some other magnets set the film's thinning and inner displacements and each slab's far face, which DFT holds as they are. r²SCAN+rVV10 in our DFT code (PAW, 480 eV, dipole correction) relaxed up to 6 Å on each side of the interface, and the same atoms of each slab alone, for up to three pairs of endings. The values are those of the pair with the highest work of separation less the cost of its two cuts, which is the potential's less what the bare slabs gain in DFT. Band edges are those of the unstrained bulk crystals in HSE06, plus any spin–orbit shift from r²SCAN in VASP, lined up by the atoms' potentials in each slab's middle, and followed to the interface along any field there.", "check_against_measurements": {"summary": "The barriers were compared with published measurements on 249 pairs, whatever face was measured and with a pair's two barriers related by its measured gap, and were 0.45 eV off for electrons and 0.53 for holes (root mean square), with the largest misses on wide gaps. Their differences between two substrates under one metal beat predicting none, though for electrons only narrowly without the gaps of over 5 eV, but those between two metals on one substrate didn't: they were 0.44 eV off against 0.38, though 70% of those measured at 0.2 eV or more had the right sign. The works were compared with those of 62 pairs, mostly from liquid drops on ceramics or glass and then raised by 28% (the median by which the solid metals' calculated surface energies exceed their liquids' measured surface tensions), and were 0.76 J/m² too high on average, most of all on nitrides, SiC and diamond, and their differences were worse than predicting none (1.04 against 0.54 J/m²). The dipole is unchecked. Where two metals' barriers were calculated to differ by 0.65 eV or more, the measured difference was typically a third of that, so a ranking of metals is the calculation's, and may not hold in real contacts. The 25 electron barriers that were calculated at 0.6 eV or less, with 1.5 eV or more for holes, were 0.5 eV too low on average. About a fifth of the library was added after this comparison: most of its magnets, ordered alloys and semimetals, every crystal of over 24 atoms, and those with Pr, Nd or a noble gas. Eleven electron barriers with those metals, seven of them Cr's, were then 0.77 eV off, or 0.43 without Cr on BN, which was 2.2 eV too low. Three more were stopped unfinished.", "properties": {"electron barrier": {"bar": "missed, with an error in a change of substrate of 0.63 eV, against a bar of 0.40 and 1.31 for predicting no change", "least_change_taken_as_resolved": "0.65 eV"}, "hole barrier": {"bar": "missed, with an error in a change of substrate of 0.80 eV, against a bar of 0.40 and 1.71 for predicting no change", "least_change_taken_as_resolved": "0.8 eV"}}, "failed": {"a barrier's change between two metals on one substrate": "an error of 0.44 eV, against a bar of 0.40 and 0.38 for predicting no change", "work of separation": "an error in a change of 1.04 J/m², against a bar of 0.45 and 0.54 for predicting no change"}}, "known_limit": "Against measurements of liquid metals on crystals with a gap, this method's works of separation did worse than predicting no change. They are those of ideal, clean faces, and can be many times the measured ones, above all on diamond, SiC and nitrides. Where our DFT code holds a lanthanide's 4f shell in the core, it uses pslibrary's PAW files with an added f projector. That projector was set by agreement with VASP, so a repeat in VASP isn't wholly independent.", "warnings": ["The 4f electrons of Gd are held in the core, as for a trivalent atom, by pslibrary's PAW files with an added f projector that was set by agreement with VASP.", "Only those faces of SrGd₂O₄ that have small cells were tried, so it may have one of lower energy.", "Nothing tests how far the two crystals would react in time, or whether this interface could be grown. Other faces, endings or oxygen contents can give very different values."], "substrate": {"formula": "SrGd2O4", "space_group": "Pnma", "lattice_lengths_A": [10.054, 3.45, 11.98], "face": "(001)", "cells_in_the_ending": 1, "outer_planes_before_relaxing": "O, O at 0.4 Å, Sr at 0.8 Å, Gd₂ at 1.3 Å", "on_the_relaxed_bare_face": "each element's outermost atom lies at a depth of 0.0 Å for O, 0.8 Å for Sr and 0.9 Å for Gd", "hse06_gap_eV": 5.09, "r2scan_rvv10_gap_without_spin_orbit_coupling_eV": 4.07, "spin_orbit_coupling_included": true, "bare_ionisation_energy_eV": 6.23, "bare_electron_affinity_eV": 1.14}, "film": {"formula": "ZrTe3", "space_group": "P2_1/m", "lattice_lengths_A": [5.916, 3.972, 10.22], "face": "(001)", "cells_in_the_ending": 1, "outer_planes_before_relaxing": "Te₂, Zr at 1.7 Å, Te at 2.9 Å", "on_the_relaxed_bare_face": "each element's outermost atom lies at a depth of 0.0 Å for Te and 1.7 Å for Zr", "note": "The lattice lengths are the unstrained crystal's, and the bare levels the strained film's.", "bare_work_function_eV": 5.15}, "fit": "3 cells of ZrTe₃(001) on 2 of SrGd₂O₄(001), with [1-10] along [010], in 69.4 Å² and 160 atoms; the film is strained by +2.6% and −4.1% in the plane and +0.1% along its normal", "values": {"electron_barrier_eV": 2.7, "hole_barrier_eV": 2.38, "work_of_separation_J_per_m2": 0.52, "shortest_distance_across_A": 2.1, "interface_dipole_eV": 1.31}, "standard_errors": {}, "definitions": {"electron_barrier_eV": "The substrate's conduction edge less the Fermi level.", "hole_barrier_eV": "The Fermi level less the substrate's valence edge.", "work_of_separation_J_per_m2": "The energy to part the interface into two relaxed slabs, with the film still strained.", "shortest_distance_across_A": "The shortest distance between an atom of the substrate and one of the film.", "interface_dipole_eV": "How far joining raises the film's levels against the substrate's, from where a common vacuum level puts them."}, "search": ["the learned potential PET-MAD, with D3's dispersion, relaxed 32 placings, and has a work of separation of 0.66 J/m² for this one", "SrGd₂O₄ ends, before relaxing and in one cell of its face, in O, O at 0.4 Å, Sr at 0.8 Å, Gd₂ at 1.3 Å", "ZrTe₃ ends, before relaxing and in one cell of its face, in Te₂, Zr at 1.7 Å, Te at 2.9 Å", "the potential has no spin, and was given Y in place of Gd"], "other_endings": [], "bonding": "shortest distance across 2.10 Å (Te–O, the film's atom first); contacts within 1.17 times their covalent radii and 0.7 Å of both atoms' shortest: Te–O 1.4 per nm² at 2.10 Å, Te–Sr 5.8 per nm² at 3.33–3.83 Å, Te–Gd 4.3 per nm² at 3.42–3.62 Å", "structure": {"cell_A": [[6.901, 0.0, 0.0], [0.0, 10.054, 0.0], [0.0, 0.0, 56.0]], "symbols": "O O Sr Gd Gd O O O O Gd Gd Sr O O O O Sr Gd Gd O O O O Gd Gd Sr O O O O Sr Gd Gd O O O O Gd Gd Sr O O O O Sr Gd Gd O O O O Gd Gd Sr O O O O Sr Gd Gd O O O O Gd Gd Sr O O O O Sr Gd Gd O O O O Gd Gd Sr O O O O Sr Gd Gd O O O O Gd Gd Sr O O O O Sr Gd Gd O O O O Gd Gd Sr O O Te Te Zr Te Te Zr Te Te Te Te Zr Te Te Zr Te Te Te Te Zr Te Te Zr Te Te Te Te Zr Te Te Zr Te Te Te Te Zr Te Te Zr Te Te Te Te Zr Te Te Zr Te Te", "substrate_atoms": 112, "positions_from_the_learned_potential_A": [[0.86, 5.3, 7.16], [2.59, 2.18, 7.79], [0.86, 7.5, 7.92], [2.59, 4.38, 8.09], [0.86, 0.98, 8.29], [2.59, 9.36, 8.38], [2.59, 6.48, 9.4], [0.86, 3.81, 9.77], [0.86, 0.71, 10.42], [2.59, 9.22, 10.81], [0.86, 5.78, 10.85], [2.59, 2.59, 11.19], [0.86, 7.95, 11.61], [2.59, 5.13, 12.05], [2.59, 0.11, 12.85], [0.86, 2.87, 13.3], [2.59, 7.54, 13.66], [0.86, 0.75, 14.1], [2.59, 4.19, 14.12], [0.86, 5.76, 14.5], [0.86, 8.74, 15.23], [2.59, 1.31, 15.66], [2.59, 4.3, 16.4], [0.86, 5.86, 16.77], [2.59, 9.31, 16.79], [0.86, 2.51, 17.24], [2.59, 7.18, 17.6], [0.86, 9.95, 18.04], [0.86, 4.92, 18.84], [2.59, 2.15, 19.29], [0.86, 7.54, 19.65], [2.59, 4.28, 20.09], [0.86, 0.83, 20.11], [2.59, 9.33, 20.49], [2.59, 6.34, 21.22], [0.86, 3.72, 21.65], [0.86, 0.73, 22.39], [2.59, 9.22, 22.76], [0.86, 5.77, 22.78], [2.59, 2.51, 23.23], [0.86, 7.9, 23.59], [2.59, 5.13, 24.03], [2.59, 0.19, 24.72], [0.86, 2.92, 25.24], [2.58, 7.54, 25.68], [0.87, 0.77, 25.97], [2.58, 4.18, 26.07], [0.86, 5.7, 26.44], [0.89, 8.9, 27.07], [2.53, 1.35, 27.51], [2.56, 4.24, 28.38], [0.87, 5.88, 28.61], [2.63, 9.3, 28.65], [0.85, 2.46, 29.07], [2.6, 7.13, 28.85], [0.84, 0.09, 29.95], [4.31, 5.3, 7.16], [6.04, 2.18, 7.79], [4.31, 7.5, 7.92], [6.04, 4.38, 8.09], [4.31, 0.98, 8.29], [6.04, 9.36, 8.38], [6.04, 6.48, 9.4], [4.31, 3.81, 9.77], [4.31, 0.71, 10.42], [6.04, 9.22, 10.81], [4.31, 5.78, 10.85], [6.04, 2.59, 11.19], [4.31, 7.95, 11.61], [6.04, 5.13, 12.05], [6.04, 0.11, 12.85], [4.31, 2.87, 13.3], [6.04, 7.54, 13.66], [4.31, 0.75, 14.1], [6.04, 4.19, 14.12], [4.31, 5.76, 14.5], [4.31, 8.74, 15.23], [6.04, 1.31, 15.66], [6.04, 4.3, 16.4], [4.31, 5.86, 16.77], [6.04, 9.31, 16.79], [4.31, 2.51, 17.24], [6.04, 7.18, 17.6], [4.31, 9.95, 18.04], [4.31, 4.92, 18.84], [6.04, 2.15, 19.29], [4.31, 7.54, 19.65], [6.04, 4.28, 20.09], [4.31, 0.83, 20.11], [6.04, 9.33, 20.49], [6.04, 6.34, 21.22], [4.31, 3.72, 21.65], [4.31, 0.73, 22.39], [6.04, 9.22, 22.76], [4.31, 5.77, 22.78], [6.04, 2.51, 23.23], [4.31, 7.9, 23.59], [6.04, 5.13, 24.03], [6.03, 0.18, 24.73], [4.31, 2.91, 25.28], [6.03, 7.52, 25.73], [4.31, 0.75, 25.94], [6.04, 4.18, 26.07], [4.31, 5.69, 26.47], [4.29, 8.87, 27.01], [6.09, 1.35, 27.49], [6.04, 4.22, 28.41], [4.32, 5.84, 28.64], [6.01, 9.33, 28.6], [4.3, 2.38, 28.93], [6.03, 7.15, 28.62], [4.34, 0.1, 29.6], [5.46, 4.17, 48.84], [0.84, 2.56, 48.78], [0.83, 5.05, 47.16], [3.13, 3.37, 45.95], [6.58, 3.38, 44.96], [1.98, 1.7, 43.76], [1.98, 4.19, 42.13], [6.53, 5.96, 42.03], [6.54, 3.38, 38.74], [1.9, 1.78, 38.66], [1.9, 4.27, 37.02], [6.5, 5.94, 35.82], [0.75, 2.6, 34.83], [5.34, 4.31, 33.66], [3.01, 3.41, 31.94], [0.74, 5.15, 31.87], [0.86, 7.52, 48.84], [3.14, 5.91, 48.78], [3.13, 8.41, 47.16], [5.43, 6.72, 45.95], [1.98, 6.73, 44.96], [4.28, 5.05, 43.76], [4.28, 7.54, 42.13], [1.93, 9.31, 42.03], [1.94, 6.74, 38.74], [4.2, 5.13, 38.66], [4.2, 7.62, 37.02], [1.89, 9.29, 35.8], [3.02, 5.94, 34.84], [0.7, 7.58, 33.61], [5.25, 6.71, 31.94], [3.03, 8.5, 32.08], [3.16, 0.82, 48.84], [5.44, 9.27, 48.78], [5.43, 1.7, 47.16], [0.83, 0.02, 45.95], [4.28, 0.03, 44.96], [6.58, 8.4, 43.76], [6.58, 0.83, 42.13], [4.23, 2.61, 42.03], [4.24, 0.03, 38.74], [6.5, 8.48, 38.66], [6.5, 0.92, 37.02], [4.2, 2.6, 35.82], [5.36, 9.32, 34.81], [3.05, 0.94, 33.64], [0.7, 0.05, 32.05], [5.39, 1.87, 32.03]], "relaxed_positions_A": [[0.86, 5.3, 7.16], [2.59, 2.18, 7.79], [0.86, 7.5, 7.92], [2.59, 4.38, 8.09], [0.86, 0.98, 8.29], [2.59, 9.36, 8.38], [2.59, 6.48, 9.4], [0.86, 3.81, 9.77], [0.86, 0.71, 10.42], [2.59, 9.22, 10.81], [0.86, 5.78, 10.85], [2.59, 2.59, 11.19], [0.86, 7.95, 11.61], [2.59, 5.13, 12.05], [2.59, 0.11, 12.85], [0.86, 2.87, 13.3], [2.59, 7.54, 13.66], [0.86, 0.75, 14.1], [2.59, 4.19, 14.12], [0.86, 5.76, 14.5], [0.86, 8.74, 15.23], [2.59, 1.31, 15.66], [2.59, 4.3, 16.4], [0.86, 5.86, 16.77], [2.59, 9.31, 16.79], [0.86, 2.51, 17.24], [2.59, 7.18, 17.6], [0.86, 9.95, 18.04], [0.86, 4.92, 18.84], [2.59, 2.15, 19.29], [0.86, 7.54, 19.65], [2.59, 4.28, 20.09], [0.86, 0.83, 20.11], [2.59, 9.33, 20.49], [2.59, 6.34, 21.22], [0.86, 3.72, 21.65], [0.86, 0.73, 22.39], [2.59, 9.22, 22.76], [0.86, 5.77, 22.78], [2.59, 2.51, 23.23], [0.86, 7.9, 23.59], [2.59, 5.13, 24.03], [2.6, 0.18, 24.76], [0.86, 2.93, 25.23], [2.59, 7.56, 25.67], [0.87, 0.77, 26.01], [2.58, 4.18, 26.09], [0.87, 5.75, 26.47], [0.89, 8.87, 27.14], [2.53, 1.38, 27.57], [2.55, 4.24, 28.44], [0.87, 5.91, 28.67], [2.62, 9.32, 28.74], [0.85, 2.5, 29.13], [2.61, 7.15, 29.07], [0.84, 0.15, 30.11], [4.31, 5.3, 7.16], [6.04, 2.18, 7.79], [4.31, 7.5, 7.92], [6.04, 4.38, 8.09], [4.31, 0.98, 8.29], [6.04, 9.36, 8.38], [6.04, 6.48, 9.4], [4.31, 3.81, 9.77], [4.31, 0.71, 10.42], [6.04, 9.22, 10.81], [4.31, 5.78, 10.85], [6.04, 2.59, 11.19], [4.31, 7.95, 11.61], [6.04, 5.13, 12.05], [6.04, 0.11, 12.85], [4.31, 2.87, 13.3], [6.04, 7.54, 13.66], [4.31, 0.75, 14.1], [6.04, 4.19, 14.12], [4.31, 5.76, 14.5], [4.31, 8.74, 15.23], [6.04, 1.31, 15.66], [6.04, 4.3, 16.4], [4.31, 5.86, 16.77], [6.04, 9.31, 16.79], [4.31, 2.51, 17.24], [6.04, 7.18, 17.6], [4.31, 9.95, 18.04], [4.31, 4.92, 18.84], [6.04, 2.15, 19.29], [4.31, 7.54, 19.65], [6.04, 4.28, 20.09], [4.31, 0.83, 20.11], [6.04, 9.33, 20.49], [6.04, 6.34, 21.22], [4.31, 3.72, 21.65], [4.31, 0.73, 22.39], [6.04, 9.22, 22.76], [4.31, 5.77, 22.78], [6.04, 2.51, 23.23], [4.31, 7.9, 23.59], [6.04, 5.13, 24.03], [6.03, 0.15, 24.78], [4.32, 2.92, 25.27], [6.04, 7.56, 25.72], [4.31, 0.76, 26.0], [6.04, 4.19, 26.09], [4.3, 5.74, 26.51], [4.29, 8.86, 27.12], [6.09, 1.38, 27.56], [6.05, 4.24, 28.48], [4.32, 5.86, 28.71], [6.01, 9.35, 28.71], [4.29, 2.42, 29.0], [6.03, 7.18, 28.82], [4.32, 0.17, 29.71], [5.48, 4.18, 48.94], [0.86, 2.58, 48.88], [0.85, 5.07, 47.26], [3.15, 3.38, 46.05], [6.6, 3.39, 45.06], [2.0, 1.71, 43.86], [1.99, 4.2, 42.24], [6.55, 5.98, 42.13], [6.56, 3.4, 38.84], [1.92, 1.79, 38.76], [1.92, 4.29, 37.13], [6.51, 5.95, 35.93], [0.76, 2.62, 34.96], [5.36, 4.32, 33.77], [3.03, 3.42, 32.07], [0.73, 5.18, 32.01], [0.88, 7.53, 48.94], [3.16, 5.93, 48.88], [3.15, 8.42, 47.26], [5.45, 6.74, 46.05], [2.0, 6.74, 45.06], [4.3, 5.06, 43.86], [4.3, 7.55, 42.24], [1.95, 9.33, 42.13], [1.96, 6.75, 38.84], [4.22, 5.15, 38.76], [4.22, 7.64, 37.13], [1.91, 9.32, 35.93], [3.05, 5.97, 34.96], [0.74, 7.63, 33.76], [5.31, 6.77, 32.07], [3.03, 8.55, 32.18], [3.18, 0.83, 48.94], [5.46, 9.28, 48.88], [5.45, 1.72, 47.26], [0.85, 0.03, 46.05], [4.3, 0.04, 45.06], [6.6, 8.42, 43.86], [6.6, 0.85, 42.24], [4.25, 2.63, 42.13], [4.26, 0.05, 38.84], [6.52, 8.5, 38.76], [6.52, 0.94, 37.13], [4.22, 2.62, 35.93], [5.37, 9.33, 34.95], [3.08, 0.95, 33.77], [0.72, 0.09, 32.21], [5.4, 1.88, 32.09]], "largest_force_eV_per_A": 0.041}, "run_times": ["structure search with the learned potential PET-MAD and D3 (160 atoms): 130 s on 16 vCPUs (Intel Xeon).", "r²SCAN+rVV10 potentials and edges of a bulk crystal in our DFT code (28 atoms): 7 s on 16 vCPUs (AMD EPYC).", "HSE06 band edges of a bulk crystal in our DFT code (28 atoms): 85 s on 60 vCPUs (AMD EPYC).", "r²SCAN+rVV10 relaxation of a slab in our DFT code, 3 runs (112 to 160 atoms): 436 to 8,906 s each on 16 vCPUs (AMD EPYC, Intel Xeon).", "r²SCAN+rVV10 single point of a slab in our DFT code (160 atoms): 1,483 s on 60 vCPUs (Intel Xeon).", "r²SCAN+rVV10 single point of a slab in our DFT code (112 atoms): 402 s on 16 vCPUs (AMD EPYC).", "r²SCAN+rVV10 relaxation of a slab in our DFT code (48 atoms): 67 s on 16 vCPUs (Intel Xeon).", "r²SCAN+rVV10 single point of a slab in our DFT code (48 atoms): 79 s on 16 vCPUs (Intel Xeon)."]}